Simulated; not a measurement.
{"property": "local vibrational modes of a defect", "host": "rhombohedral LaAlO₃", "formula": "LaAlO3", "defect": "Mg on a site of Al paired with Si on a site of Al", "symbol": "Mg_Al–Si_Al", "charge": "0", "space_group_of_the_host": "R-3c", "series": ["Local modes of Si on a site of Al paired with another defect, in rhombohedral LaAlO₃", "Local modes of Mg_Al–Si_Al in rhombohedral LaAlO₃, by charge", "Local modes of Mg_Al–Si_Al(0) across hosts"], "method": "Every value is calculated by DFT, and not measured, in the plane-wave PAW program VASP 6.6.1, and is in the meta-GGA r²SCAN unless it's under another method's name. The cell has 80 sites, on the lattice of r²SCAN in our DFT code, with one mean-value k-point, a cutoff of 500 eV and the PAW files Al, La_GW, Mg, O_GW_new and Si. Each run began with a rough one in PBEsol. The form and spin that it starts from were the lowest at this charge in HSE06, in a search of many sites, shapes and spins in our DFT code, on an earlier build, in which this charge is stable for some Fermi levels. That leaves out states whose carrier spreads into the host's bands. Such a search misses a lower form in about 4% of cases. r²SCAN relaxed that start, and moved the light atom (Si#1) by ±0.02 Å along three axes. The other force constants began as the perfect supercell's in r²SCAN, with guessed springs for new bonds. Those that a local mode needs were then calculated, by further moves along it, until at least 95% of it lay along calculated moves. That analysis is by our own code. To compare methods, the screened hybrid HSE06 and the GGAs PBEsol and RPBE were each set to relax the defect in that cell, and to move it there along the highest of those modes, up to three (only the highest of a degenerate set), allowing for a small change in their shape. All keep that one lattice. Each method's own would change its values. There is no dispersion term, spin–orbit coupling, temperature or zero-point expansion of the lattice.", "lab_check": "For modes of heavier atoms, r²SCAN passed a check against 45 measured lines in semiconductors, with none in an oxide. It found no mode for one. Its harmonic values of the rest were 2.0% off on average and 9% at worst, and its changes between defects in one host were 8% off, with the right sign in 269 of the 270 that were over 3%. HSE06 was about 2% off, and PBEsol and RPBE 3 to 4% too low. Over both H and heavier atoms, 45 isotope shifts were 4.6% off. Most of the measured lines were read in abstracts, reviews and tables, and no mode in a gap of the host's bands was among them.", "known_error": "In 95 defects in oxides, nitrides and other crystals with wide gaps, a cell of about twice this size changed local modes by 0.5% on average and 2.6% at most, but for one that relaxed otherwise. A 2×2×2 k-mesh changed those of about 120 defects by 0.2% on average and 3% at most. Harder PAW files at 950 eV changed 115 defects' modes by 0.5% on average and 7% at most. Moving every atom changed three defects' by at most 0.2%. A mode near a band's edge can count as local in one cell and not in another, and one can be missed if it's weakly localised, above all in a gap, or if it lies mostly on a displaced neighbour. Under 1,000 cm⁻¹ HSE06's values, which come from its forces, are now and then rough. ", "definitions": "A local mode here lies outside the perfect crystal's phonon bands (over 1% above their top, or in a gap and 2.5% clear of them), and has at least 30% of its kinetic energy on the light atoms and their neighbours. The defect's other atoms may have modes of their own, which are given apart, and only where they were calculated and lie over 2% above the bands. The point group is that of the atoms within about 3 Å of the defect, to 0.05 Å. Modes that it makes degenerate are given as one, at their mean, since the cell's shape and its k-points can split them, and can lower the point group too. Wavenumbers are harmonic unless they're called anharmonic, and are for each element's commonest isotope. Whether a mode shows in infrared absorption or Raman scattering isn't calculated. A light atom's force constants and own wavenumbers are with every other atom held, along its three principal axes, and aren't lines of a spectrum. Its quartiles are those of the wavenumbers among which its kinetic energy along that axis is shared once all atoms move. Inside the host's bands these are rough, since they rest mostly on the perfect crystal's force constants, and are no sharp lines. A small v is a vacancy.", "structure_in_r²SCAN": {"shape": "One Mg lies on a 6-fold site of Al, with 6 O at 1.99 to 2.06 Å. One Si lies on a 6-fold site of Al, with 6 O at 1.75 to 1.83 Å. Those two atoms are 3.79 Å apart.", "point_group": "C1", "atoms_Å": {"Si#1": "0.000 0.000 0.000", "O#2": "1.133 0.836 -1.039", "O#3": "-1.169 -0.860 1.069", "O#4": "-0.140 1.488 1.039", "O#5": "0.143 -1.497 -1.031", "O#6": "-1.388 0.591 -1.027", "O#7": "1.388 -0.597 1.030", "Mg#8": "2.686 1.546 -2.183", "O#9": "1.389 2.542 -3.319", "O#10": "2.863 3.146 -1.016", "O#11": "2.514 -0.041 -3.368", "O#12": "3.990 0.559 -1.050"}, "largest_force_left_eV/Å": 0.008}, "electrons_in_r²SCAN": {"net_spin_μB": 0, "least_gap_within_one_spin_at_the_k_point_eV": 4.74, "energies_of_other_net_spins_above_it_unrelaxed_eV": {"2 μB": 4.76}}, "top_of_the_host's_phonon_bands_in_r²SCAN": "767 cm⁻¹, from the force constants of a perfect cell of 160 sites. Those lack the long-range field of the longest longitudinal optical waves, which may lie higher, or in a gap. Without that field a gap among the optical bands can also close, and a mode in it then isn't listed.", "local_modes": [{"r²SCAN_wavenumber_cm⁻¹": 783, "degeneracy": 1, "lies": "2% above the host's phonon bands, but so near them that the longest longitudinal optical waves, which the cell lacks, may reach it", "motion": "It's mostly a motion of other atoms, with under a tenth of its kinetic energy on Si#1.", "shares_of_its_kinetic_energy": {"O#2": 0.22, "O#11": 0.09, "O#12": 0.08, "O#10": 0.08, "Si#1": 0.07, "O#9": 0.07}, "moves_for_a_longest_of_1": {"Si#1": "-0.28 -0.20 0.26", "O#2": "0.69 0.42 -0.59", "O#3": "0.11 0.03 -0.07", "O#4": "0.00 0.24 0.15", "O#5": "0.04 -0.19 -0.16", "O#6": "-0.18 0.10 -0.17", "O#7": "0.20 -0.07 0.12", "O#9": "0.37 -0.26 0.34", "O#10": "-0.02 -0.48 -0.34", "O#11": "0.01 0.50 0.38", "O#12": "-0.41 0.26 -0.34"}, "changes_of_bonds_with_those_moves": {"Si#1–O#2": 1.43, "Si#1–O#3": -0.56, "Si#1–O#4": 0.28, "Si#1–O#5": 0.25, "Si#1–O#6": 0.26, "Si#1–O#7": 0.25}, "isotopes_in_r²SCAN": [{"change": "³⁰Si in place of ²⁸Si at Si#1", "wavenumber_cm⁻¹": 781, "shift_cm⁻¹": -1.7}, {"change": "¹⁸O in place of ¹⁶O at O#2", "wavenumber_cm⁻¹": 776, "shift_cm⁻¹": -6.7}], "by_method_cm⁻¹": {"r²SCAN": 783, "HSE06": 782, "PBEsol": 760, "RPBE": 772}, "methods'_range_as_%_of_their_mean": 2.9}], "light_atoms_in_r²SCAN": [{"atom": "Si#1", "neighbours_Å": {"O#2": 1.75, "O#3": 1.802, "O#4": 1.821, "O#5": 1.823, "O#6": 1.825, "O#7": 1.829}, "principal_axes": [{"axis": "-0.64 -0.48 0.60", "force_constant_eV/Å²": 30.4, "own_wavenumber_cm⁻¹": 543, "quartiles_cm⁻¹": [400, 550, 650]}, {"axis": "-0.02 0.79 0.61", "force_constant_eV/Å²": 23.0, "own_wavenumber_cm⁻¹": 473, "quartiles_cm⁻¹": [360, 480, 540]}, {"axis": "-0.77 0.38 -0.51", "force_constant_eV/Å²": 22.4, "own_wavenumber_cm⁻¹": 467, "quartiles_cm⁻¹": [350, 480, 540]}]}], "bonds_by_method_Å": {"mean from Si#1 to O#2 and O#3": {"r²SCAN": 1.776, "HSE06": 1.775, "PBEsol": 1.781, "RPBE": 1.784}}, "host_crystal": {"primitive_cell_Å": ["-2.6844 1.5498 4.3704", "-2.6844 -1.5498 -4.3704", "0.0000 -3.0997 4.3704"], "supercell_matrices": {"80 sites": [[0, 0, 2], [2, 0, 0], [0, 2, 0]]}}, "run_times": ["r²SCAN relaxation, force constants and local modes, in VASP, in the small cell (80 atoms): 3,362 s on 16 vCPUs (Intel Xeon).", "HSE06 relaxation and displacements, in VASP, in the small cell (80 atoms): 1,730 s on 32 vCPUs (Intel Xeon).", "PBEsol relaxation and displacements, in VASP, in the small cell (80 atoms): 1,126 s on 16 vCPUs (AMD EPYC).", "RPBE relaxation and displacements, in VASP, in the small cell (80 atoms): 2,831 s on 16 vCPUs (AMD EPYC).", "r²SCAN single point at another spin, in VASP, in the small cell (80 atoms): 251 s on 16 vCPUs (AMD EPYC)."]}